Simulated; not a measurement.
{"formula": "Tl3GdP2S8", "space_group": "P2_1", "property": "magnetic ground state among collinear orders", "method": {"name": "r²SCAN+rVV10", "program": "dft", "known_error": "On compounds whose moments are Gd's in our tests, it told rightly whether a magnet has a net moment or is an antiferromagnet in 74 of 88, and gave a net moment to 14 of the 68 antiferromagnets. Its competing phases and elements may have used any of our builds. Put on one zero, their energies agreed within 0.13 meV per atom in nine of ten, but about one magnetic run in fifty ended in another state."}, "notes": ["The moments are spins alone, and a site's is that within a sphere whose radius is about 0.4 of its atom's shortest bond.", "The values with spin–orbit coupling rest on a further run, with no atom moved and the spins started along c. All the others leave it out.", "The gap in r²SCAN+rVV10 is typically 20 to 30% too narrow, by our tests."], "caution": "Some of these results are doubtful; see the notes after them.", "values": {"magnetic_order": "ferromagnetic", "kind_of_order_is_decided_in_this_method": false, "net_moment_μB_per_formula_unit": 7.0, "magnetisation_T": 0.23, "site_moments_μB": {"Gd": 6.98}, "with_spin_orbit": {"sizes_of_spin_moments_μB": {"Gd": 6.95}, "net_spin_moment_μB_per_formula_unit": 6.97}, "without_it_on_the_same_k_points": {"sizes_of_spin_moments_μB": {"Gd": 6.98}, "net_spin_moment_μB_per_formula_unit": 7.0}, "list_of_orders": [{"order": "spins opposed in none of the Gd–Gd pairs at 5.07 Å, all at 8.45 Å and none at 9.21 Å", "energy_meV_per_magnetic_atom": 0.0}, {"order": "spins opposed in none of the Gd–Gd pairs at 5.07 Å, all at 8.45 Å and all at 9.21 Å", "energy_meV_per_magnetic_atom": 0.0}, {"order": "spins opposed in none of the Gd–Gd pairs at 5.07 Å, none at 8.45 Å and all at 9.21 Å", "energy_meV_per_magnetic_atom": 0.0}, {"order": "parallel spins", "energy_meV_per_magnetic_atom": 0}, {"order": "spins opposed in all of the Gd–Gd pairs at 5.07 Å, none at 8.45 Å and none at 9.21 Å", "energy_meV_per_magnetic_atom": 0.1}]}, "structure": {"cell": {"a": 9.118, "b": 6.582, "c": 11.669, "beta": 90.98}, "sites": [["Tl", "2a", 0.0929, -0.0048, 0.143], ["Tl", "2a", 0.1368, 0.4877, 0.3671], ["Tl", "2a", 0.3532, 0.5, 0.9158], ["Gd", "2a", 0.3906, 0.0097, 0.6398], ["P", "2a", 0.1429, 0.9918, 0.8335], ["P", "2a", 0.3991, 0.9765, 0.3445], ["S", "2a", 0.0614, 0.4858, 0.0997], ["S", "2a", 0.1641, 0.2433, 0.7297], ["S", "2a", 0.1709, 0.7496, 0.7236], ["S", "2a", 0.2146, 0.9833, 0.4408], ["S", "2a", 0.311, 0.992, 0.9489], ["S", "2a", 0.3966, 0.7342, 0.2353], ["S", "2a", 0.422, 0.4367, 0.5473], ["S", "2a", 0.4135, 0.2344, 0.2481]], "relaxed_in": "r²SCAN+rVV10", "starting_structure": "a guess, made by putting other elements into another crystal's structure, and relaxing or resizing it with learned potentials"}, "ground_state": {"method": "r²SCAN+rVV10", "program": "dft", "energy_above_hull_meV_per_atom": 0}, "notes_on_the_results": {"notes": ["By their coarse meshes of k-points, the list's energies can be several meV off.", "The lowest orders that were compared lie within 1 meV per magnetic atom of each other, so in this method the crystal would order only below about 10 K, if at all, unless other pairs of spins couple more strongly.", "The magnetic order is undecided, since the lowest states are too close to rank with confidence. One of them has opposed spins and no net moment, and the values are for another.", "This is the lowest state found from nine collinear starts. The list's distances and energies, per Gd, are from rougher runs with fewer k-points, on the structure relaxed from parallel spins. The list leaves out further states, from 0.0 up."]}}